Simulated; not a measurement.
{"film": "amorphous In–Zn oxide (In:Zn = 1:1)", "defect": "an oxygen vacancy", "series": "Oxygen vacancies in amorphous In–Zn oxide (In:Zn = 1:1), from site to site", "method": "Plane-wave PAW DFT in our DFT code, at the one k-point (¼, ¼, ¼) and at the film's own fixed lattice. r²SCAN found the structures, with the middle of a smooth cutoff at 330 eV in the searches and then at 540 eV. HSE06, DD-PBE0 and HISS are single points at those structures, at 510 eV. DD-PBE0 has 1/ε∞ = 0.248 of exact exchange, by the film's calculated ε∞, and HISS is a double range-separated hybrid. An even number of electrons was relaxed without spin, and then tested for a lower magnetic state in r²SCAN, but in the hybrids only at saddles with a narrow gap. \"HSE06, relaxed\" is no single point, but has each structure converged again in HSE06. At each charge DFT relaxed starting structures about the site, and for a full shell that stayed there a learned potential proposed more. The lowest form at the site was taken, which needn't be the lowest in the cell. Where hops were searched, it then settled, step by step, into any lower minimum that it reaches with its electrons kept, either over less than 0.2 eV or, if that minimum is no hop away, by a way no higher than its lowest hop. Values are for the settled form unless they say otherwise. A vacancy lies at that O site of the perfect film which is left over when all O are matched to those by the least movement, so it can move while trapped electrons stay on some of the same metals. An ionised one often settles at another site, and its main level then includes that move. Annealing, which wasn't done, would let an ionised one find lower sites and the glass close up further about it, and so raise its levels. A hop moves an O or H by over 1.5 Å to another site, or changes what an H is bonded to. It keeps any trapped electrons at every minimum and saddle on its way, and in r²SCAN has a barrier back of at least 0.15 eV. Its barrier is r²SCAN's highest saddle over the start, with no zero-point energy or correction for images. Where it has several, those within 0.1 eV of that one were tested too, and some lower ones, as where its prefactor is large. Its rate adds the waiting time over any of them that lengthens the wait by a quarter or more in some method. An untested one may still be the slowest. A rate is along that one way, and counts no time in any minimum but the start. A hop's end may fall further. A single hop may be undone, so these aren't the activation energies of diffusion. Climbing-image nudged elastic bands (NEBs) ran towards the likeliest neighbouring minima. A saddle was sought at each hump, and any that converged was relaxed down both sides, until saddles, or NEBs with no hump, joined the two ends, or a few rounds had run. The lowest hops found are given, with each sort of end in turn. Rates are from harmonic transition-state theory with quantum modes and no thermal expansion, times Skodje and Truhlar's tunnelling factor for a parabolic barrier. A prefactor is one saddle's rate divided by exp(−barrier/kT), so it includes the zero-point energy, which the barrier leaves out. Every method's rate has r²SCAN's prefactor, in which any other mode within 15 cm⁻¹ of zero counts as 15. The modes are the whole cell's, at the lower cutoff. Structures and charges are r²SCAN's. In, Ga and Zn count as bonded to O within 2.65, 2.35 and 2.5 Å, and to H within 2.45, 2.2 and 2.25. A bond to O is broken or made if it passes that by 0.15 Å on both sides. Coordinates are in Å from the O, the vacant site, the H or the middle of two H.", "film's_making": "The film is modelled by 7 cubic, periodic and stoichiometric cells of 162 atoms, with no surface and no hydrogen of their own. A learned potential cooled each from a melt, at 10 K/ps from 1,900 to 700 K, at no pressure. 5 more of this film's cells were dropped for beginning to crystallise. r²SCAN relaxed the cells to zero pressure, though a cube keeps a shear stress of about 1 GPa, and aged them: it put a vacancy (neutral, and +2) or a proton at each O, or a hydride beside each metal atom, relaxed, undid that and relaxed again, and kept any form that was over 0.04 eV lower with no O–O or metal–metal bond. A wider search can still find lower ones. A sputtered or ALD film isn't made so, and its structure may differ.", "known_errors": "At 34 sites r²SCAN's search was repeated with twice the effort and another seed. Of their 50 lowest barriers, 37 stayed within 0.05 eV. The rest moved by a median of 24%, and three several-fold, mostly as the defect began in another form. At the full cutoff and with opposite finite differences, 12 hops' r²SCAN prefactors moved by 0.08 of a decade (root mean square; 20%), but the harmonic approximation itself wasn't tested. Converged again in cells eight times as large, in r²SCAN at the lower cutoff, 61 barriers moved by 0.10 eV (root mean square; 12% of their mean), and most where the defect rearranges the film widely. Nine more had saddles whose filled level lay over r²SCAN's conduction edge or within 0.3 eV of it, and at least four of those ionised. Even with their electrons kept at the defect, the nine fell by 25% on average (17% in HSE06 at those structures), and two by over 75%. At the same structures, 31 r²SCAN barriers differed in VASP by 0.05 eV (root mean square; 6%). Against the RPA at the same structures, 36 barriers of defects with H were on average 12% lower in r²SCAN, and 7 to 8% in HSE06 and DD-PBE0, while HISS's scattered by 12%. For 24 of bare vacancies, the root mean square difference was 5% in HSE06 and DD-PBE0, 10% in r²SCAN and 14% in HISS. ", "lab_check": "We found no measured barrier or rate that is known to be this defect's, so these values are unchecked. Models of films' anneals and transistors' drift that were built on like calculations have missed their tests against measurements.", "cell": {"atoms": "In36 Zn36 O90", "side_Å": 12.79, "film's_density_g/cm³": 6.32}, "site": "cell 5, site 97 (In2Zn2), an O that was chosen at random, apart from its cell's others", "charges": [{"charge": "+2", "start": {"vacant_O_site_in_the_perfect_film": {"its_metals_(and_how_many_O_each_has)": "Zn at 1.96 Å (4 O), In at 2.09 Å (4 O), In at 2.14 Å (6 O), Zn at 2.22 Å (5 O)", "Bader_charge_e": -1.29, "electron's_potential_energy_over_the_mean_at_O_eV": 0.11}}, "search": "12 relaxations at neighbouring places, 17 NEBs and 22 saddles, after pooling with another search in this cell", "hops": [{"hop": "the vacancy moves", "saddles_on_the_way": 1, "film's_change": {"furthest_move": "O by 2.12 Å", "move_over_0.5_Å": "5 O, 1 Zn and 2 In", "bonds_broken": "5 In–O and 3 Zn–O", "bonds_made": "6 In–O and 2 Zn–O"}, "saddle": {"its_unstable_mode_moves_most": "O", "moving_O's_metals": "Zn at 1.98 Å (4 O), In at 2.24 Å (6 O), In at 2.32 Å (6 O), In at 2.65 Å (6 O)", "atoms_within_3.5_Å_of_the_moving_O_xyz": "O 0.00 0.00 0.00; Zn 0.20 0.48 -1.91; In -0.79 -1.20 1.72; In 0.49 1.99 1.08; In -2.50 0.67 -0.56; O -0.75 0.92 2.46; O -0.97 2.54 -0.42; O -2.81 -0.65 1.07; O -1.76 0.57 -2.55; O 1.12 -2.53 1.54; In 2.76 -1.47 0.96; O 0.70 -1.00 -3.12; O 2.41 -2.11 -1.11; In 0.52 -2.81 -1.91", "imaginary_wavenumber_cm⁻¹": 79}, "end": {"metals_about_the_emptied_site": "In4"}, "end_over_the_start_eV": {"r²SCAN": 0.28, "HSE06": 0.22, "DD-PBE0": 0.22, "HISS": 0.04, "HSE06, relaxed": 0.2}, "barrier's_range_across_methods": {"eV": 0.08, "percent_of_their_mean": 16}, "zero-point_change_eV": 0.01, "rates": {"100 °C": {"prefactor_THz": 4.5, "log10_of_the_rate_per_second": {"r²SCAN": 5.7, "HSE06": 5.8, "DD-PBE0": 5.8, "HISS": 6.8, "HSE06, relaxed": 6.0}, "range_in_decades": 1.0}, "250 °C": {"prefactor_THz": 4.8, "log10_of_the_rate_per_second": {"r²SCAN": 7.7, "HSE06": 7.8, "DD-PBE0": 7.8, "HISS": 8.5, "HSE06, relaxed": 7.9}, "range_in_decades": 0.7}, "400 °C": {"prefactor_THz": 4.9, "log10_of_the_rate_per_second": {"r²SCAN": 8.8, "HSE06": 8.9, "DD-PBE0": 8.9, "HISS": 9.4, "HSE06, relaxed": 9.0}, "range_in_decades": 0.6}}}, {"hop": "the vacancy moves", "saddles_on_the_way": 2, "film's_change": {"furthest_move": "O by 2.30 Å", "move_over_0.5_Å": "5 O, 2 In and 2 Zn", "bonds_broken": "7 In–O and 2 Zn–O", "bonds_made": "6 In–O and 3 Zn–O"}, "saddle": {"its_unstable_mode_moves_most": "O", "moving_O's_metals": "Zn at 1.87 Å (4 O), Zn at 1.99 Å (5 O), In at 2.01 Å (5 O)", "atoms_within_3.5_Å_of_the_moving_O_xyz": "O 0.00 0.00 0.00; Zn -0.61 -0.55 -1.67; Zn 1.59 0.77 -0.93; In -0.03 0.88 1.81; O 1.88 1.83 0.67; O 0.20 1.20 -2.50; O -1.78 -0.36 2.11; O 2.71 -0.69 -1.48; O -2.56 -0.71 -1.87; O -1.81 -2.71 0.20; In -3.22 -0.95 0.18; O -0.14 -2.19 -2.60", "imaginary_wavenumber_cm⁻¹": 78}, "end": {"metals_about_the_emptied_site": "In2Zn"}, "end_over_the_start_eV": {"r²SCAN": 0.62, "HSE06": 0.54, "DD-PBE0": 0.54, "HISS": 0.37, "HSE06, relaxed": 0.53}, "barrier_eV": {"r²SCAN": 1.03, "HSE06": 1.04, "DD-PBE0": 1.04, "HISS": 0.95}, "barrier's_range_across_methods": {"eV": 0.09, "percent_of_their_mean": 9}, "zero-point_change_eV": 0.02, "rates": {"100 °C": {"prefactor_THz": 5.7, "log10_of_the_rate_per_second": {"r²SCAN": -1.1, "HSE06": -1.2, "DD-PBE0": -1.3, "HISS": 0.0}, "range_in_decades": 1.3}, "250 °C": {"prefactor_THz": 6.9, "log10_of_the_rate_per_second": {"r²SCAN": 2.9, "HSE06": 2.9, "DD-PBE0": 2.8, "HISS": 3.7}, "range_in_decades": 0.9}, "400 °C": {"prefactor_THz": 7.4, "log10_of_the_rate_per_second": {"r²SCAN": 5.2, "HSE06": 5.1, "DD-PBE0": 5.1, "HISS": 5.8}, "range_in_decades": 0.7}}, "notes": ["At the saddle, relaxing in HSE06 led to another structure, with a move of 0.6 Å, so that has no value."]}, {"hop": "the vacancy moves", "saddles_on_the_way": 4, "film's_change": {"furthest_move": "O by 3.24 Å", "move_over_0.5_Å": "11 O, 4 Zn and 3 In", "bonds_broken": "8 In–O and 5 Zn–O", "bonds_made": "9 In–O and 3 Zn–O"}, "saddle": {"its_unstable_mode_moves_most": "In", "moving_O's_metals": "Zn at 1.91 Å (3 O), Zn at 1.92 Å (4 O), In at 2.16 Å (6 O)", "atoms_within_3.5_Å_of_the_moving_O_xyz": "O 0.00 0.00 0.00; Zn 1.53 0.92 -0.68; Zn -1.03 -0.03 -1.61; In -0.43 1.54 1.44; O 1.52 2.35 0.55; O -2.11 0.22 1.91; In 1.65 -2.07 1.20; O -1.58 2.45 -0.11; O 2.57 -0.26 -1.62; O -2.15 -2.19 0.18; O 2.75 -0.35 1.33; O -0.39 -1.69 -2.57; O 1.32 -2.92 -0.67", "imaginary_wavenumber_cm⁻¹": 37}, "end": {"metals_about_the_emptied_site": "In2Zn2"}, "end_over_the_start_eV": {"r²SCAN": 0.79, "HSE06": 0.68, "DD-PBE0": 0.68, "HISS": 0.43, "HSE06, relaxed": 0.68}, "barrier_eV": {"r²SCAN": 1.08, "HSE06": 0.98, "DD-PBE0": 0.98, "HISS": 0.76, "HSE06, relaxed": 0.99}, "barrier's_range_across_methods": {"eV": 0.32, "percent_of_their_mean": 34}, "zero-point_change_eV": 0.06, "rates": {"100 °C": {"prefactor_THz": 0.29, "log10_of_the_rate_per_second": {"r²SCAN": -3.2, "HSE06": -1.7, "DD-PBE0": -1.8, "HISS": 1.2, "HSE06, relaxed": -1.9}, "range_in_decades": 4.3}, "250 °C": {"prefactor_THz": 0.4, "log10_of_the_rate_per_second": {"r²SCAN": 1.2, "HSE06": 2.2, "DD-PBE0": 2.1, "HISS": 4.3, "HSE06, relaxed": 2.1}, "range_in_decades": 3.1}, "400 °C": {"prefactor_THz": 0.47, "log10_of_the_rate_per_second": {"r²SCAN": 3.6, "HSE06": 4.4, "DD-PBE0": 4.3, "HISS": 6.0, "HSE06, relaxed": 4.3}, "range_in_decades": 2.4}}}]}, {"charge": "0", "start": {"vacant_O_site_in_the_perfect_film": {"its_metals_(and_how_many_O_each_has)": "Zn at 1.96 Å (4 O), In at 2.09 Å (4 O), In at 2.14 Å (6 O), Zn at 2.22 Å (5 O)", "Bader_charge_e": -1.29, "electron's_potential_energy_over_the_mean_at_O_eV": 0.11}, "trapped_electrons": {"of_the_highest_filled_level": "In with 3 O has 23% (and gains 0.75 e), In with 5 O has 8% (and gains 0.25 e), Zn with 4 O has 4% (and gains 0.09 e)", "closest_of_those_metals": "In–In at 3.09 Å, against 3.63 in the perfect film"}}, "search": "13 relaxations at neighbouring places, 13 NEBs and 12 saddles", "ionising": "It can give electrons to the conduction band. In r²SCAN the lowest such way found has its top 0.23 eV over the start. That is only an upper bound, and has no rate, since the band lies well over its true edge at this k-point.", "hops": "None with a converged saddle and its electrons trapped all the way was found within about 3.5 eV, which doesn't show that there is none."}], "note_on_the_runs": "A run of rough relaxations has up to four, with the time of all and the steps of the longest.", "run_times": ["rough r²SCAN relaxations of a search, in our DFT code, 7 runs (161 atoms): 45 to 355 s each on 8 vCPUs (AMD EPYC).", "rough r²SCAN bands, with their saddles and descents, in our DFT code, 30 runs (161 atoms): 89 to 1,279 s each on 8 vCPUs (AMD EPYC, Intel Xeon).", "a rough r²SCAN saddle and its descents, in our DFT code, 3 runs (161 atoms): 469 to 960 s each on 4 vCPUs (AMD EPYC 9755, Intel Xeon).", "r²SCAN saddle search and single point, in our DFT code, 4 runs (161 atoms): 282 to 461 s each on 8 vCPUs (AMD EPYC, AMD EPYC 9755).", "single points in HSE06, DD-PBE0, HISS, with the search for lower states, in our DFT code, 2 runs (161 atoms): 41 to 47 s each on one H100.", "HSE06 saddle search and single point, in our DFT code (161 atoms): 33 s on one H100.", "r²SCAN relaxation and single point, in our DFT code, 3 runs (161 atoms): 217 to 304 s each on 8 vCPUs (AMD EPYC, AMD EPYC 9755).", "HSE06 relaxation and single point, in our DFT code (161 atoms): 21 s on one H100.", "the whole cell's rough r²SCAN force constants, by finite differences, in our DFT code, 3 runs (161 atoms): 143 to 154 s each on one H200.", "the whole cell's rough r²SCAN force constants, by finite differences, in our DFT code (161 atoms): 161 s on one H100.", "single points in HSE06, DD-PBE0, HISS, with the search for lower states, in our DFT code, 4 runs (161 atoms): 35 to 46 s each on one H200.", "HSE06 saddle search and single point, in our DFT code, 2 runs (161 atoms): 45 to 47 s each on one H200.", "HSE06 relaxation and single point, in our DFT code, 2 runs (161 atoms): 18 to 19 s each on one H200."]}